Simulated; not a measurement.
{"property": "segregation of a dopant, solute or vacancy to a planar fault", "host": "Rh", "host_structure": "fcc", "fault": "top of the slip by 1/6[1 1 -2] on (1 1 1)", "guest": "Al on a site of Rh", "series": ["Guests on sites of Rh at the top of the slip by 1/6[1 1 -2] on (1 1 1) in fcc Rh"], "definition": "A segregation energy is that of the cell with the guest at a site, less that with it at the reference, 9.9 Å from the fault's middle. A negative one means that the fault binds the guest. The crystal has slipped by 0.56 of the vector, where its energy is highest, so a negative one lowers the barrier to slip.", "method": "r²SCAN, with plane waves and PAW, in a fixed periodic cell of 120 sites, in which the faults lie 22 Å apart and the guest 9.3 Å from its images. The learned potential PET-MAD, which knows no charge, relaxed 15 starts, with the guest or its neighbours pushed off each site. r²SCAN relaxed every atom, from each ideal site, keeping each start's symmetry, with each atomic plane's centre held sideways. The plane waves faded out smoothly about a cutoff of 450 eV, with Gaussian smearing of 0.2 eV, and energies are taken to zero width. It was relaxed on 4×4×1 k-points, and its energy is on 7×7×2. The DFT code's search for lower electronic states ran on each final structure, on the coarser mesh, and included magnetic ones. PBEsol and RPBE repeated the main sites as single points on r²SCAN's structures, at 360 and 360 eV. The structures were scaled by 0.995 for PBEsol and 1.014 for RPBE, which brings the pure host to that functional's own volume. There is no spin–orbit coupling, and no vibration or temperature. Neighbours are listed out to 3.28 Å, or to 1.22 times the nearest one's distance if that is more.", "known_errors": "These segregation energies haven't been checked against measurements. Wider or longer cells, or denser k-meshes, moved the energies of ten substitutional solutes in nonmagnetic elemental metals by 0.005 eV (5%) on average, and at most by 0.02. Larger cells weren't tried in compounds. A search with three times the starts and no symmetry changed one of 13 cases drawn at random, none of them an interstitial, by over 0.01 eV. That was Ni in TiN, by 0.06, which can leave its site in several directions. A metal's expansion is an estimate, corrected by the finer mesh's stress and a guessed stiffness, and can differ by 0.05 Å from its relaxed structure's.", "segregation_energy_on_the_site_nearest_the_fault's_middle_eV": {"r2SCAN": -0.056, "PBEsol": -0.083, "RPBE": -0.061}, "agreement": "The methods agree on the sign. They span 0.027, or 40% of their mean size.", "lowest_site_near_the_fault": {"height_ang": -3.32, "segregation_energy_eV": {"r2SCAN": -0.074, "PBEsol": -0.062, "RPBE": -0.06}}, "sites": [{"height_ang": -1.14, "segregation_energy_eV": {"r2SCAN": -0.056, "PBEsol": -0.083, "RPBE": -0.061}, "r2SCAN": {"without_the_guest": {"neighbours_ang": "2 Rh at 2.649, 3 Rh at 2.680, 6 Rh at 2.688, 1 Rh at 3.193", "bader_charge_e": -0.01}, "neighbours_ang": "2 Rh at 2.617, 4 Rh at 2.663, 2 Rh at 2.675, 2 Rh at 2.694, 1 Rh at 2.702, 1 Rh at 3.174", "move_off_the_site_ang": 0.02, "bader_charge_e": 2.08, "segregation_on_the_coarser_mesh_eV": -0.061}}, {"height_ang": -3.32, "segregation_energy_eV": {"r2SCAN": -0.074, "PBEsol": -0.062, "RPBE": -0.06}, "r2SCAN": {"without_the_guest": {"neighbours_ang": "3 Rh at 2.680, 9 Rh at 2.687", "bader_charge_e": 0.01}, "neighbours_ang": "2 Rh at 2.657, 2 Rh at 2.667, 5 Rh at 2.672, 2 Rh at 2.687, 1 Rh at 2.692", "move_off_the_site_ang": 0.02, "bader_charge_e": 2.14, "segregation_on_the_coarser_mesh_eV": -0.091}}, {"height_ang": -5.52, "segregation_energy_eV": {"r2SCAN": 0.026}, "r2SCAN": {"without_the_guest": {"neighbours_ang": "12 Rh at 2.687", "bader_charge_e": 0.0}, "neighbours_ang": "4 Rh at 2.671, 6 Rh at 2.678, 2 Rh at 2.682", "move_off_the_site_ang": 0.0, "bader_charge_e": 2.12, "segregation_on_the_coarser_mesh_eV": 0.022}}, {"height_ang": -7.71, "segregation_energy_eV": {"r2SCAN": 0.017}, "r2SCAN": {"without_the_guest": {"neighbours_ang": "12 Rh at 2.688", "bader_charge_e": 0.0}, "neighbours_ang": "6 Rh at 2.673, 5 Rh at 2.681, 1 Rh at 2.685", "move_off_the_site_ang": 0.0, "bader_charge_e": 2.12, "segregation_on_the_coarser_mesh_eV": 0.018}}, {"height_ang": -9.91, "role": "the reference", "stands_at_eV": 0.0, "r2SCAN": {"without_the_guest": {"neighbours_ang": "12 Rh at 2.688", "bader_charge_e": 0.0}, "neighbours_ang": "6 Rh at 2.673, 6 Rh at 2.681", "move_off_the_site_ang": 0.0, "bader_charge_e": 2.12}}], "change_in_the_fault's_energy_for_each_percent_of_those_sites_mJ_per_m2": {"about": "It's an estimate for dilute guests spread at random, with no segregation. One part sums the energies on the 6 atomic planes of Rh nearest the fault, and is uncertain by about 2.6, from the reference alone. The other is from the fault's own stress, as each per cent changes the lattice by −0.006%, taken as alike along all axes.", "r2SCAN": -5.3, "its_parts": {"from_the_sites": -5.3, "from_the_lattice": 0.0}}, "relaxation_volume_at_the_reference_from_the_cell's_pressure_r2SCAN_ang3": -0.2, "clean_fault_r2SCAN": {"energy_mJ_per_m2": 496, "expansion_along_the_normal_ang": 0.06, "volume_for_each_site_ang3": 13.77}, "perfect_crystal_r2SCAN": {"space_group": "Fm-3m (225)", "unstrained_cell_to_which_the_indices_refer": {"a_ang": 3.801, "b_ang": 3.801, "c_ang": 3.801, "alpha": 90.0, "beta": 90.0, "gamma": 90.0}, "bulk_modulus_at_fixed_shape_and_sites_GPa": 281}, "structures_r2SCAN": {"about": "The atoms are those nearest the guest, in Å from it, with z along the fault's normal.", "cell_ang": [[8.063, -4.655, 0.0], [0.0, 9.311, 0.0], [-0.591, 1.21, 22.007]], "at_a_height_of_-1.14_ang": ["Al 0.000 0.000 0.000", "Rh -0.591 1.213 2.240", "Rh 0.755 -1.119 2.244", "Rh 2.661 -0.002 -0.005", "Rh 1.328 2.307 -0.006", "Rh -2.663 0.008 -0.020", "Rh -1.326 -2.310 -0.018", "Rh 1.330 -0.775 -2.186", "Rh -0.008 1.541 -2.188", "Rh 1.331 -2.342 -0.027", "Rh -1.363 2.324 -0.030", "Rh -1.345 -0.776 -2.212", "Rh -1.937 -1.118 2.252", "Rh 2.089 1.207 2.272", "Rh 2.679 1.547 -2.188", "Rh -0.004 -3.104 -2.198", "Rh -2.691 1.550 -2.198", "Rh -0.598 -3.455 2.264", "Rh -3.291 1.211 2.263", "Rh 0.748 3.537 2.263", "Rh 3.436 -1.120 2.265", "Rh -0.594 -0.342 4.429", "Rh -1.939 3.529 2.260", "Rh 2.086 -3.444 2.261", "Rh 4.024 -0.779 -2.192", "Rh 4.021 -2.333 -0.014", "Rh -0.010 4.650 -0.016", "Rh 1.340 0.773 -4.386", "Rh -1.348 0.773 -4.389", "Rh -2.693 -3.101 -2.193"], "at_the_reference": ["Al 0.000 0.000 0.000", "Rh -1.337 -2.313 0.000", "Rh 1.337 -2.314 0.001", "Rh 1.336 2.315 0.000", "Rh 2.673 0.002 0.000", "Rh -2.673 0.002 -0.001", "Rh -1.337 2.316 -0.001", "Rh 1.339 -0.770 -2.190", "Rh 0.000 -1.545 2.191", "Rh -1.338 0.775 2.191", "Rh -1.338 -0.772 -2.191", "Rh 0.001 1.548 -2.191", "Rh 1.340 0.775 2.192", "Rh 0.001 -3.098 -2.190", "Rh -2.684 -1.548 2.191", "Rh 2.684 -1.549 2.191", "Rh 2.685 1.551 -2.190", "Rh -2.684 1.551 -2.190", "Rh 0.000 3.101 2.190", "Rh -2.690 -3.100 -2.193", "Rh 1.342 0.775 -4.389", "Rh 4.032 -0.778 -2.191", "Rh -4.031 -2.326 0.000", "Rh 0.000 -1.548 -4.389", "Rh 0.001 -4.654 0.000", "Rh 1.341 -3.880 2.193", "Rh 2.691 -3.100 -2.192", "Rh -4.031 0.781 2.191", "Rh 2.691 3.102 2.192", "Rh -1.342 -0.773 4.390"]}, "run_times": ["r²SCAN relaxation of the perfect crystal, in the DFT code (1 atoms): 13 s on 8 vCPUs (AMD EPYC).", "r²SCAN single points of the perfect crystal, in the DFT code (10 atoms): 175 s on 8 vCPUs (AMD EPYC).", "r²SCAN relaxations and single points along a slip, in the DFT code, 2 runs (10 atoms): 179 to 1,861 s each on 16 vCPUs (AMD EPYC).", "a search of a guest's sites and forms on the learned potential PET-MAD (120 atoms): 38 s on 16 vCPUs (AMD EPYC).", "r²SCAN runs of the wide cell without a guest, in the DFT code, 2 runs (120 atoms): 192 to 1,125 s each on 16 vCPUs (AMD EPYC).", "r²SCAN relaxation and single point of a guest at one site, in the DFT code, 5 runs (120 atoms): 5,744 to 6,188 s each on 16 vCPUs (Intel Xeon).", "PBEsol search for the perfect crystal's volume, in the DFT code (1 atoms): 7 s on 8 vCPUs (AMD EPYC).", "PBEsol single points on r²SCAN's structures, in the DFT code, 3 runs (120 atoms): 695 to 3,207 s each on 16 vCPUs (AMD EPYC, Intel Xeon).", "RPBE search for the perfect crystal's volume, in the DFT code (1 atoms): 8 s on 8 vCPUs (AMD EPYC).", "RPBE single points on r²SCAN's structures, in the DFT code, 3 runs (120 atoms): 609 to 1,866 s each on 16 vCPUs (AMD EPYC, Intel Xeon)."]}